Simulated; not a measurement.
{"material": "Fm-3m AgBr(100) on I-42m Cu₂CdGeSe₄(001)", "family": "junctions of semiconductors and insulators", "design": {"substrate": "Cu2CdGeSe4", "film": "AgBr", "fit": 1}, "method": "One abrupt interface between two stoichiometric slabs in vacuum, at 0 K, with the film strained to the substrate. Indices are on the axes of each space group's standard setting. Each crystal was relaxed beforehand in r²SCAN+rVV10 in VASP. The learned potential PET-MAD ranked its faces and endings, and with D3 chose the arrangement, and but for magnetic metals and some other magnets set the film's thinning and inner displacements and each slab's far face, which DFT holds as they are. r²SCAN+rVV10 in our DFT code (PAW, 480 eV, dipole correction) relaxed up to 6 Å on each side of the interface, and the same atoms of each slab alone, for up to three pairs of endings. The values are those of the pair with the highest work of separation less the cost of its two cuts, which is the potential's less what the bare slabs gain in DFT. Band edges are those of the unstrained bulk crystals in HSE06, plus any spin–orbit shift from r²SCAN in VASP, lined up by the atoms' potentials in each slab's middle, and followed to the interface along any field there.", "check_against_measurements": {"summary": "The valence offsets were compared with published measurements on 103 pairs, whatever face was measured, and the conduction offsets on 40, many of them derived from measured gaps. They were 0.91 and 0.93 eV off (root mean square). Half of the valence offsets were within 0.38 eV, but 19 missed by over 1 eV, and the worst by 3.9 eV. Sorted afterwards, those with a face that is said to be made neutral by a partly filled plane, or with a warning of a field, did no better than predicting no change, and those with a gap of over 6 eV were about 1.2 eV off. The work and the dipole are unchecked. About a fifth of the library was added after this comparison: most of its magnets, ordered alloys and semimetals, every crystal of over 24 atoms, and those with Pr, Nd or a noble gas.", "properties": {"valence offset": {"bar": "missed, with a mean error in a change of 0.92 eV, against a bar of 0.35 and 1.76 for predicting no change", "least_change_taken_as_resolved": "0.95 eV"}, "conduction offset": {"bar": "missed, with a mean error in a change of 0.70 eV, against a bar of 0.35 and 1.42 for predicting no change", "least_change_taken_as_resolved": "0.95 eV"}}}, "warnings": ["Nothing tests how far the two crystals would react in time, or whether this interface could be grown. Other faces, endings or oxygen contents can give very different values."], "caution": "Some of these results are doubtful; see the notes after them.", "substrate": {"formula": "Cu2CdGeSe4", "space_group": "I-42m", "lattice_lengths_A": [5.754, 5.754, 11.037], "face": "(001)", "cells_in_the_ending": 1, "outer_planes_before_relaxing": "Cu, Se₂ at 1.3 Å, CdGe at 2.8 Å (the cut goes through a plane of Cu₂, and leaves it partly filled, with Cu)", "on_the_relaxed_bare_face": "each element's outermost atom lies at a depth of 0.0 Å for Cu, 0.1 Å for Se, 1.5 Å for Cd and 1.6 Å for Ge", "hse06_gap_eV": 0.83, "r2scan_rvv10_gap_without_spin_orbit_coupling_eV": 0.17, "spin_orbit_coupling_included": true, "bare_ionisation_energy_eV": 5.3, "bare_electron_affinity_eV": 4.47}, "film": {"formula": "AgBr", "space_group": "Fm-3m", "lattice_lengths_A": [5.74, 5.74, 5.74], "face": "(100)", "cells_in_the_ending": 1, "outer_planes_before_relaxing": "AgBr, AgBr at 2.9 Å", "on_the_relaxed_bare_face": "each element's outermost atom lies at a depth of 0.0 Å for Br and 0.4 Å for Ag", "note": "The lattice lengths are the unstrained crystal's, and the bare levels the strained film's.", "hse06_gap_eV": 1.94, "r2scan_rvv10_gap_without_spin_orbit_coupling_eV": 1.24, "spin_orbit_coupling_included": true, "bare_ionisation_energy_eV": 6.05, "bare_electron_affinity_eV": 4.11}, "fit": "2 cells of AgBr(100) on 1 of Cu₂CdGeSe₄(001), with [010] along [100], in 33.1 Å² and 64 atoms; the film is strained by +0.2% and +0.2% in the plane and +0.0% along its normal", "values": {"valence_offset_eV": -0.75, "conduction_offset_eV": 0.37, "work_of_separation_J_per_m2": 0.63, "shortest_distance_across_A": 2.68, "interface_dipole_eV": 0.01, "alignment": "straddling (type I), with the lower conduction edge in Cu₂CdGeSe₄ and the higher valence edge in Cu₂CdGeSe₄"}, "standard_errors": {}, "definitions": {"valence_offset_eV": "The film's valence edge less the substrate's.", "conduction_offset_eV": "The film's conduction edge less the substrate's.", "work_of_separation_J_per_m2": "The energy to part the interface into two relaxed slabs, with the film still strained.", "shortest_distance_across_A": "The shortest distance between an atom of the substrate and one of the film.", "interface_dipole_eV": "How far joining raises the film's levels against the substrate's, from where a common vacuum level puts them."}, "search": ["the learned potential PET-MAD, with D3's dispersion, relaxed 32 placings, and has a work of separation of 0.57 J/m² for this one", "Cu₂CdGeSe₄ ends, before relaxing and in one cell of its face, in Cu, Se₂ at 1.3 Å, CdGe at 2.8 Å (the cut goes through a plane of Cu₂, and leaves it partly filled, with Cu)", "AgBr ends, before relaxing and in one cell of its face, in AgBr, AgBr at 2.9 Å"], "other_endings": [], "bonding": "shortest distance across 2.68 Å (Br–Cu, the film's atom first); contacts within 1.17 times their covalent radii and 0.7 Å of both atoms' shortest: Br–Cu 3.0 per nm² at 2.68 Å, Ag–Se 6.0 per nm² at 2.77–2.78 Å, Ag–Cu 6.0 per nm² at 2.85–2.97 Å", "structure": {"cell_A": [[5.754, 0.0, 0.0], [0.0, 5.754, 0.0], [0.0, 0.0, 56.0]], "symbols": "Cu Se Se Cd Ge Se Se Cu Cu Se Se Cd Ge Se Se Cu Cu Se Se Cd Ge Se Se Cu Cu Se Se Cd Ge Se Se Cu Ag Br Ag Br Ag Br Ag Br Ag Br Ag Br Ag Br Ag Br Ag Br Ag Br Ag Br Ag Br Ag Br Ag Br Ag Br Ag Br", "substrate_atoms": 32, "positions_from_the_learned_potential_A": [[2.88, 0.01, 6.71], [1.17, 4.33, 6.77], [4.6, 1.44, 6.77], [2.87, 2.88, 8.22], [5.75, 5.75, 8.29], [4.41, 4.42, 9.78], [1.34, 1.33, 9.78], [5.75, 2.88, 11.03], [2.88, 5.75, 11.03], [4.2, 1.55, 12.29], [1.55, 4.2, 12.29], [0.0, 0.0, 13.79], [2.88, 2.88, 13.79], [1.55, 1.55, 15.29], [4.2, 4.2, 15.29], [2.88, 0.0, 16.55], [0.0, 2.88, 16.55], [1.33, 4.43, 17.81], [4.43, 1.33, 17.81], [2.88, 2.88, 19.31], [0.0, 0.0, 19.31], [4.43, 4.43, 20.8], [1.33, 1.33, 20.8], [0.0, 2.88, 22.06], [2.88, 5.75, 22.08], [4.21, 1.56, 23.32], [1.53, 4.21, 23.33], [5.73, 0.01, 24.83], [2.87, 2.88, 24.81], [1.71, 1.39, 26.3], [4.11, 4.29, 26.3], [5.69, 2.72, 26.92], [1.48, 4.4, 49.0], [1.48, 1.52, 49.29], [1.48, 1.52, 46.43], [1.48, 4.4, 46.22], [1.47, 4.39, 43.41], [1.47, 1.51, 43.41], [1.47, 1.51, 40.54], [1.47, 4.39, 40.54], [1.47, 4.39, 37.67], [1.47, 1.51, 37.67], [1.47, 1.51, 34.8], [1.47, 4.39, 34.8], [1.42, 4.45, 31.92], [1.5, 1.57, 31.94], [1.6, 1.71, 29.04], [1.44, 4.53, 29.1], [4.35, 1.52, 49.0], [4.35, 4.4, 49.29], [4.36, 4.4, 46.43], [4.36, 1.52, 46.22], [4.34, 1.51, 43.41], [4.34, 4.39, 43.41], [4.34, 4.39, 40.54], [4.34, 1.51, 40.54], [4.34, 1.51, 37.67], [4.34, 4.39, 37.67], [4.34, 4.39, 34.8], [4.34, 1.51, 34.8], [4.37, 1.49, 31.91], [4.31, 4.37, 31.94], [4.32, 4.32, 29.05], [4.44, 1.44, 29.06]], "relaxed_positions_A": [[2.88, 0.01, 6.71], [1.17, 4.33, 6.77], [4.6, 1.44, 6.77], [2.87, 2.88, 8.22], [5.75, 5.75, 8.29], [4.41, 4.42, 9.78], [1.34, 1.33, 9.78], [5.75, 2.88, 11.03], [2.88, 5.75, 11.03], [4.2, 1.55, 12.29], [1.55, 4.2, 12.29], [0.0, 0.0, 13.79], [2.88, 2.88, 13.79], [1.55, 1.55, 15.29], [4.2, 4.2, 15.29], [2.88, 0.0, 16.55], [0.0, 2.88, 16.55], [1.33, 4.43, 17.81], [4.43, 1.33, 17.81], [2.88, 2.88, 19.31], [0.0, 0.0, 19.31], [4.43, 4.43, 20.8], [1.33, 1.33, 20.8], [0.0, 2.88, 22.06], [2.88, 5.75, 22.07], [4.21, 1.56, 23.31], [1.54, 4.21, 23.32], [5.75, 0.01, 24.82], [2.87, 2.88, 24.81], [1.69, 1.42, 26.3], [4.13, 4.29, 26.3], [5.7, 2.74, 27.06], [1.48, 4.41, 48.96], [1.48, 1.54, 49.25], [1.49, 1.54, 46.4], [1.49, 4.42, 46.19], [1.47, 4.41, 43.37], [1.47, 1.53, 43.37], [1.47, 1.53, 40.5], [1.47, 4.41, 40.5], [1.47, 4.41, 37.63], [1.47, 1.53, 37.63], [1.47, 1.53, 34.76], [1.47, 4.41, 34.76], [1.44, 4.42, 31.9], [1.51, 1.55, 31.91], [1.62, 1.6, 29.07], [1.39, 4.47, 29.08], [4.36, 1.54, 48.96], [4.36, 4.42, 49.25], [4.36, 4.42, 46.4], [4.37, 1.54, 46.19], [4.35, 1.53, 43.37], [4.35, 4.41, 43.37], [4.35, 4.41, 40.5], [4.35, 1.53, 40.5], [4.35, 1.53, 37.63], [4.35, 4.41, 37.63], [4.35, 4.41, 34.76], [4.35, 1.53, 34.76], [4.4, 1.52, 31.91], [4.32, 4.39, 31.91], [4.24, 4.38, 29.06], [4.45, 1.46, 29.06]], "largest_force_eV_per_A": 0.022}, "notes_on_the_results": {"known_limit": "Our DFT code often warns that a k-mesh, which is shifted off Γ, lacks the crystal's symmetry. For 107 bulk crystals with that warning, the HSE06 gaps were within 0.1 eV of VASP's. Its effect on the slabs is untested. ", "warnings": ["Cu₂CdGeSe₄'s bare levels, and so the dipole, are those of its partly filled plane, and may be far from a real surface's. So may the line-up, where the crystals hardly bond."]}, "run_times": ["structure search with the learned potential PET-MAD and D3 (64 atoms): 94 s on 16 vCPUs (AMD EPYC).", "r²SCAN+rVV10 potentials and edges of a bulk crystal in our DFT code, 2 runs (2 to 8 atoms): 5 to 15 s each on 16 vCPUs (AMD EPYC).", "HSE06 band edges of a bulk crystal in our DFT code, 2 runs (2 to 8 atoms): 5 to 19 s each on 16 vCPUs (AMD EPYC).", "r²SCAN+rVV10 relaxation of a slab in our DFT code, 3 runs (32 to 64 atoms): 68 to 254 s each on 16 vCPUs (Intel Xeon).", "r²SCAN+rVV10 single point of a slab in our DFT code, 3 runs (32 to 64 atoms): 41 to 151 s each on 16 vCPUs (Intel Xeon)."]}